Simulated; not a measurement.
{"series": "Ordered monolayers: R = biphenyl-4-yl; bare RuAl(110); 3.99 molecules per nm²", "what_changes": "the head", "about": "These values are gathered from the members' own records, and the series may have further members that aren't given here. A pair of members is compared in the methods that have both. The methods disagree on it if two put it in opposite orders, each by more than any stated margin, and it's otherwise too close to tell if one is within that margin. Signs are counted likewise. A percentage is null where the mean size is within the margin. Agreement between methods doesn't show that they're right.", "quantities": [{"quantity": "the energy of the equation, per molecule, in eV", "methods_and_checks": ["Plane-wave PAW DFT in VASP 6.6.1, at 0 K with no vibrations. rev-vdW-DF2 relaxed the structures, and r²SCAN+rVV10, optB88-vdW and BEEF-vdW are single points on those. These calculations missed our marks against measured monolayers, as their changes of work function are off by 69 to 87%, mostly too negative, and their energies are unchecked. A second, harder search of 55 random layers found a packing over 0.1 eV lower for 3 of them, by up to 0.3 eV (16%). It moved their changes of work function, which depend strongly on the packing, by about 0.14 eV (12%) on average, and by up to 1.6 eV."], "members": [{"member": "R–COOH → RCOO* + ½ H₂", "rev-vdW-DF2": -1.98, "r²SCAN+rVV10": -2.07, "optB88-vdW": -2.29, "BEEF-vdW": -1.65}, {"member": "R–PO(OH)₂ → RPO₃H* + ½ H₂", "rev-vdW-DF2": -2.56, "r²SCAN+rVV10": -2.69, "optB88-vdW": -2.88, "BEEF-vdW": -2.0}, {"member": "R–SH → RS* + ½ H₂", "rev-vdW-DF2": -2.73, "r²SCAN+rVV10": -2.9, "optB88-vdW": -2.9, "BEEF-vdW": -2.12}], "agreement": {"margin": 0.1, "all methods": {"on_each_member's_sign": {"agree": 3, "disagree": 0}, "on_each_pair's_order": {"agree": 2, "disagree": 0, "too_close_to_tell": 1}}, "r²SCAN+rVV10 against rev-vdW-DF2": {"on_each_member's_sign": {"agree": 3, "disagree": 0}, "on_each_pair's_order": {"agree": 3, "disagree": 0}, "mean_difference": -0.13, "mean_absolute_difference_as_percent_of_the_mean_size": 5.4, "mean_absolute_difference_in_changes_between_members_as_percent_of_their_mean_size": 10.7}, "optB88-vdW against rev-vdW-DF2": {"on_each_member's_sign": {"agree": 3, "disagree": 0}, "on_each_pair's_order": {"agree": 2, "disagree": 0, "too_close_to_tell": 1}, "mean_difference": -0.267, "mean_absolute_difference_as_percent_of_the_mean_size": 11.0, "mean_absolute_difference_in_changes_between_members_as_percent_of_their_mean_size": 20.0}, "BEEF-vdW against rev-vdW-DF2": {"on_each_member's_sign": {"agree": 3, "disagree": 0}, "on_each_pair's_order": {"agree": 3, "disagree": 0}, "mean_difference": 0.5, "mean_absolute_difference_as_percent_of_the_mean_size": 20.6, "mean_absolute_difference_in_changes_between_members_as_percent_of_their_mean_size": 37.3}}}, {"quantity": "the change of work function, in eV", "methods_and_checks": ["Plane-wave PAW DFT in VASP 6.6.1, at 0 K with no vibrations. rev-vdW-DF2 relaxed the structures, and r²SCAN+rVV10, optB88-vdW and BEEF-vdW are single points on those. These calculations missed our marks against measured monolayers, as their changes of work function are off by 69 to 87%, mostly too negative, and their energies are unchecked. A second, harder search of 55 random layers found a packing over 0.1 eV lower for 3 of them, by up to 0.3 eV (16%). It moved their changes of work function, which depend strongly on the packing, by about 0.14 eV (12%) on average, and by up to 1.6 eV."], "members": [{"member": "R–COOH → RCOO* + ½ H₂", "rev-vdW-DF2": -1.37, "r²SCAN+rVV10": -1.39, "optB88-vdW": -1.32, "BEEF-vdW": -1.23}, {"member": "R–PO(OH)₂ → RPO₃H* + ½ H₂", "rev-vdW-DF2": -2.25, "r²SCAN+rVV10": -2.28, "optB88-vdW": -2.21, "BEEF-vdW": -2.11}, {"member": "R–SH → RS* + ½ H₂", "rev-vdW-DF2": -1.24, "r²SCAN+rVV10": -1.28, "optB88-vdW": -1.19, "BEEF-vdW": -1.12}], "agreement": {"margin": 0.3, "all methods": {"on_each_member's_sign": {"agree": 3, "disagree": 0}, "on_each_pair's_order": {"agree": 2, "disagree": 0, "too_close_to_tell": 1}}, "r²SCAN+rVV10 against rev-vdW-DF2": {"on_each_member's_sign": {"agree": 3, "disagree": 0}, "on_each_pair's_order": {"agree": 2, "disagree": 0, "too_close_to_tell": 1}, "mean_difference": -0.03, "mean_absolute_difference_as_percent_of_the_mean_size": 1.9, "mean_absolute_difference_in_changes_between_members_as_percent_of_their_mean_size": 2.0}, "optB88-vdW against rev-vdW-DF2": {"on_each_member's_sign": {"agree": 3, "disagree": 0}, "on_each_pair's_order": {"agree": 2, "disagree": 0, "too_close_to_tell": 1}, "mean_difference": 0.0467, "mean_absolute_difference_as_percent_of_the_mean_size": 2.9, "mean_absolute_difference_in_changes_between_members_as_percent_of_their_mean_size": 1.0}, "BEEF-vdW against rev-vdW-DF2": {"on_each_member's_sign": {"agree": 3, "disagree": 0}, "on_each_pair's_order": {"agree": 2, "disagree": 0, "too_close_to_tell": 1}, "mean_difference": 0.133, "mean_absolute_difference_as_percent_of_the_mean_size": 8.2, "mean_absolute_difference_in_changes_between_members_as_percent_of_their_mean_size": 2.0}}}]}